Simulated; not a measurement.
{"formula": "SrZrSi3O9", "space_group": "P-6c2", "property": "lattice thermal conductivity", "of": {"temperature_K": 600}, "method": {"name": "the phonons' Boltzmann equation with three-phonon, four-phonon and isotope scattering, and wave-like tunnelling between branches, on forces from r²SCAN", "program": "The DFT code, phono3py 4.13 and FourPhonon 1.3, with our own scripts for the force constants", "known_error": "In our test of r²SCAN near 300 K on 44 crystals that are bonded in three dimensions, it lay typically 13% above single crystals' measured values and 50% above polycrystals', and one in ten was off by a factor of 2."}, "notes": ["The crystal is taken as perfectly ordered, and any mixing of its elements on one kind of site, as in a solid solution, would usually lower the conductivity, and greatly if their masses differ widely.", "The conductivity is a mean over directions, for the perfect lattice as it is at 0 K, whether or not that survives to this temperature.", "The force constants were fitted to the forces in 50 randomly displaced supercells, with Born charges found by perturbation theory with r²SCAN.", "The strongest bonds set the cubic forces' share, which says little of a loosely held atom.", "The carriers' medians are weighted by the heat that each mode carries, and that of the free path needn't be the product of the other two. These medians follow whichever modes still carry the heat, so more scattering can raise them.", "Branches are counted from the lowest at each wavevector.", "The phonons' mesh has 245 wavevectors, and a listed mode's share of the heat is that of all its equivalent wavevectors together. The modes nearest Γ also stand for the longer waves that the mesh misses, so their shares, and those of the lowest frequencies, depend on the mesh.", "Tunnelling between branches is in the conductivity, and is left out of the shares of the heat and of the medians.", "An element's sites are numbered in the order in which the structure lists them.", "Wavevectors q are in the reciprocal axes of the conventional cell.", "The remaining notes are on the crystal's structure and ground state.", "The gap in r²SCAN is typically 20 to 30% too narrow, by our tests."], "structure": {"cell": {"a": 6.632, "c": 10.071}, "sites": [["Sr", "2a", 0, 0, 0], ["Zr", "2c", "1/3", "2/3", 0], ["Si", "6k", 0.4323, 0.0531, 0.25], ["O", "6k", 0.4202, 0.2929, 0.25], ["O", "12l", 0.0866, 0.3917, 0.1162]], "relaxed_in": "r²SCAN", "starting_structure": "a guess, made by putting other elements into a known structure and scaling its cell"}, "values": {"conductivity_W_per_m_K": 1.9, "conductivity_by_axis_W_per_m_K": {"a": 1.7, "b": 1.7, "c": 2.3}, "isotopically_pure_conductivity_W_per_m_K": 1.9, "conductivity_in_100_nm_grains_W_per_m_K": 1.7, "conductivity_by_axis_within_one_100_nm_grain_W_per_m_K": {"a": 1.5, "b": 1.5, "c": 2.0}, "frequency_below_which_heat_is_carried_in_100_nm_grains_cm-1": {"50%": 74, "90%": 429}, "percent_of_heat_by_the_lowest_three_branches_in_100_nm_grains": 50, "lattice_thermal_diffusivity_mm2_per_s": 0.73, "isochoric_heat_capacity_MJ_per_m3_K": 2.63, "heat_carriers": {"median_free_path_nm": 9.2, "median_speed_km_per_s": 3.1, "median_lifetime_ps": 2.5, "percent_of_heat_capacity_that_carries_half_the_heat": 0.64}, "frequency_below_which_heat_is_carried_cm-1": {"50%": 57, "90%": 390}, "percent_of_heat_by_frequency_cm-1": {"0 to 100": 64, "100 to 200": 13, "200 to 300": 7, "300 to 400": 5, "400 to 500": 4, "500 to 600": 2, "over 600": 3}, "percent_of_heat_by_branch": {"1": 17, "2": 25, "3": 15, "4": 2, "5": 2, "6": 2, "7 to 84": 37}, "modes_that_carry_the_most_heat": [{"branch": 2, "at": "q = (1/7, 0, 1/5)", "equivalent_wavevectors": 12, "frequency_cm-1": 39, "speed_km_per_s": 3.4, "lifetime_ps": 12, "percent_of_heat": 9.5}, {"branch": 1, "at": "q = (1/7, 0, 0)", "equivalent_wavevectors": 6, "frequency_cm-1": 30, "speed_km_per_s": 3.4, "lifetime_ps": 13, "percent_of_heat": 6.0}, {"branch": 3, "at": "q = (1/7, 0, 0)", "equivalent_wavevectors": 6, "frequency_cm-1": 56, "speed_km_per_s": 6.4, "lifetime_ps": 3.5, "percent_of_heat": 5.8}, {"branch": 3, "at": "q = (0, 0, 1/5)", "equivalent_wavevectors": 2, "frequency_cm-1": 50, "speed_km_per_s": 7.2, "lifetime_ps": 8.6, "percent_of_heat": 4.9}, {"branch": 2, "at": "q = (1/7, 0, 0)", "equivalent_wavevectors": 6, "frequency_cm-1": 31, "speed_km_per_s": 3.4, "lifetime_ps": 10, "percent_of_heat": 4.9}, {"branch": 1, "at": "q = (1/7, 0, 1/5)", "equivalent_wavevectors": 12, "frequency_cm-1": 38, "speed_km_per_s": 3.1, "lifetime_ps": 5.2, "percent_of_heat": 3.3}, {"branch": 3, "at": "q = (1/7, 0, 1/5)", "equivalent_wavevectors": 12, "frequency_cm-1": 70, "speed_km_per_s": 4.7, "lifetime_ps": 2.0, "percent_of_heat": 2.9}, {"branch": 1, "at": "q = (0, 0, 1/5)", "equivalent_wavevectors": 2, "frequency_cm-1": 25, "speed_km_per_s": 3.9, "lifetime_ps": 16, "percent_of_heat": 2.7}], "heat_capacity_weighted_anharmonic_linewidth_percent_of_frequency": 3.8, "cubic_forces_at_classical_thermal_displacements_percent_of_harmonic": 19, "four_phonon_percent_of_heat_carrying_phonons_scattering": 14, "tunnelling_percent_of_conductivity": 34}, "ground_state": {"method": "r²SCAN", "program": "dft", "energy_above_hull_meV_per_atom": 10, "magnetic_order": "none"}, "notes_on_the_results": {"notes": ["The conductivity would be 12% higher without four-phonon scattering, and unchanged in the relaxation-time approximation.", "Our own correction for the longest sound waves, which phono3py's mesh samples poorly, gives 11% of the conductivity.", "The grains' walls are taken to scatter every phonon. The conductivity in grains includes 0.64 W/(m K) of tunnelling, which was calculated again with the walls' scattering added to the modes' widths. The values by axis within one grain include tunnelling.", "Tunnelling isn't calculated again for the mean values without four-phonon scattering and with one isotope of each element, but is held at 0.64 W/(m K).", "By the fitted force constants, the lowest optical mode at Γ is 81 cm⁻¹, moving the atoms mostly along c, with 78% of its kinetic energy on Sr; and the lowest mode of the waves that double the cell, at M, is 54 cm⁻¹, moving the atoms mostly along c, with 70% of its kinetic energy on Sr and 22% on O (14% on O2). A mode can be low because its atoms are heavy, so these shares needn't show which atom is held most loosely.", "A separate calculation of its harmonic spectrum, by frozen waves, found no imaginary mode at its own wavevectors."]}, "run_times": {"this_property": ["Drawing of randomly displaced supercells: 2 s on 4 vCPUs (Intel Xeon).", "r²SCAN single point, 50 runs: from 6 s (112 atoms, 2 k-points) to 1.7 min (140 atoms, 6 k-points) on 16 vCPUs, summing to 20 min.", "r²SCAN single point, 4 runs: from 21 s (112 atoms, 1 k-point) to 23 s (84 atoms, 2 k-points) on 4 vCPUs (Intel Xeon), summing to 86 s.", "r²SCAN DFPT permittivity and Born charges with their ground state (28 atoms, 48 k-points, further k-points of its own for the field's response): 18 s on 16 vCPUs (Intel Xeon).", "phono3py and FourPhonon, phonon Boltzmann transport with three-phonon scattering and randomly sampled four-phonon processes, after a fit of force constants to given forces (28 atoms, 245 three-phonon q-points): 3.6 min on 16 vCPUs (AMD EPYC).", "Together these used 6.5 vCPU-hours."]}}